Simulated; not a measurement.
{"series": "The ideal strength of wurtzite ZnO in tension along [2 -1 -1 0], by pressure", "what_changes": "the hydrostatic pressure", "about": "These values are gathered from the members' own records, and the series may have further members that aren't given here. A pair of members is compared in the methods that have both. The methods disagree on it if two put it in opposite orders, each by more than any stated margin, and it's otherwise too close to tell if one is within that margin. Signs are counted likewise. A percentage is null where the mean size is within the margin. Agreement between methods doesn't show that they're right.", "quantities": [{"quantity": "the peak stress, in GPa", "methods_and_checks": [{"for": ["-2 GPa", "4 GPa", "8 GPa"], "about": "The ideal strength is the first peak of the true stress against the engineering strain, along a path that keeps the cell's periodicity and the symmetry that the load leaves. It is an upper bound for a crystal with no defects, and real ones usually fail far below it. Each functional followed its own path in VASP 6.6.1 (a patched build), but any value of HSE06's is an estimate from a single point. Values of this sort haven't been checked against measurements."}, {"for": ["0 GPa"], "about": "The ideal strength is the first peak of the true stress against the engineering strain, along a path that keeps the cell's periodicity and the symmetry that the load leaves. It is an upper bound for a crystal with no defects, and real ones usually fail far below it. Each functional followed its own path in VASP 6.6.1 (a patched build), but any value of HSE06's is an estimate from a single point. On the cases calculated so far, the main method missed its check against published measurements, most of them taken from abstracts or at second hand: the limit in tension should be at least the strength of the best whiskers, nanowires and sheets, and was 2.4 times that at the median of 31 axes. But it was over 10% below in 5, mostly fcc metals along [1 1 0], whose measurements are themselves doubtful. Over all, the order was right in 84% of the pairs whose measurements differ by over 30%."}], "members": [{"member": "-2 GPa", "r2SCAN": 17.3, "PBEsol": 17.6, "RPBE": 17.4, "HSE06": 19.9}, {"member": "0 GPa", "r2SCAN": 15.9, "PBEsol": 16.1, "RPBE": 17.0, "HSE06": 18.1}, {"member": "4 GPa", "r2SCAN": 12.9, "PBEsol": 13.4, "RPBE": 14.9, "HSE06": 15.6}, {"member": "8 GPa", "r2SCAN": 10.0, "PBEsol": 10.6, "RPBE": 12.4, "HSE06": 12.5}], "agreement": {"margin": 0.2, "all methods": {"on_each_member's_sign": {"agree": 4, "disagree": 0}, "on_each_pair's_order": {"agree": 6, "disagree": 0}}, "PBEsol against r2SCAN": {"on_each_member's_sign": {"agree": 4, "disagree": 0}, "on_each_pair's_order": {"agree": 6, "disagree": 0}, "mean_difference": 0.4, "mean_absolute_difference_as_percent_of_the_mean_size": 2.9, "mean_absolute_difference_in_changes_between_members_as_percent_of_their_mean_size": 5.6}, "RPBE against r2SCAN": {"on_each_member's_sign": {"agree": 4, "disagree": 0}, "on_each_pair's_order": {"agree": 6, "disagree": 0}, "mean_difference": 1.4, "mean_absolute_difference_as_percent_of_the_mean_size": 10.0, "mean_absolute_difference_in_changes_between_members_as_percent_of_their_mean_size": 31.3}, "HSE06 against r2SCAN": {"on_each_member's_sign": {"agree": 4, "disagree": 0}, "on_each_pair's_order": {"agree": 6, "disagree": 0}, "mean_difference": 2.5, "mean_absolute_difference_as_percent_of_the_mean_size": 17.8, "mean_absolute_difference_in_changes_between_members_as_percent_of_their_mean_size": 6.4}}}, {"quantity": "the strain at the peak, in per cent", "methods_and_checks": [{"for": ["-2 GPa", "4 GPa", "8 GPa"], "about": "The ideal strength is the first peak of the true stress against the engineering strain, along a path that keeps the cell's periodicity and the symmetry that the load leaves. It is an upper bound for a crystal with no defects, and real ones usually fail far below it. Each functional followed its own path in VASP 6.6.1 (a patched build), but any value of HSE06's is an estimate from a single point. Values of this sort haven't been checked against measurements."}, {"for": ["0 GPa"], "about": "The ideal strength is the first peak of the true stress against the engineering strain, along a path that keeps the cell's periodicity and the symmetry that the load leaves. It is an upper bound for a crystal with no defects, and real ones usually fail far below it. Each functional followed its own path in VASP 6.6.1 (a patched build), but any value of HSE06's is an estimate from a single point. On the cases calculated so far, the main method missed its check against published measurements, most of them taken from abstracts or at second hand: the limit in tension should be at least the strength of the best whiskers, nanowires and sheets, and was 2.4 times that at the median of 31 axes. But it was over 10% below in 5, mostly fcc metals along [1 1 0], whose measurements are themselves doubtful. Over all, the order was right in 84% of the pairs whose measurements differ by over 30%."}], "members": [{"member": "-2 GPa", "r2SCAN": 18.2, "PBEsol": 20.0, "RPBE": 23.8}, {"member": "0 GPa", "r2SCAN": 17.5, "PBEsol": 17.5, "RPBE": 21.2}, {"member": "4 GPa", "r2SCAN": 15.8, "PBEsol": 16.4, "RPBE": 18.8}, {"member": "8 GPa", "r2SCAN": 13.8, "PBEsol": 14.6, "RPBE": 16.2}], "agreement": {"margin": 2.0, "all methods": {"on_each_member's_sign": {"agree": 4, "disagree": 0}, "on_each_pair's_order": {"agree": 3, "disagree": 0, "too_close_to_tell": 3}}, "PBEsol against r2SCAN": {"on_each_member's_sign": {"agree": 4, "disagree": 0}, "on_each_pair's_order": {"agree": 3, "disagree": 0, "too_close_to_tell": 3}, "mean_difference": 0.8, "mean_absolute_difference_as_percent_of_the_mean_size": 4.9, "mean_absolute_difference_in_changes_between_members_as_percent_of_their_mean_size": 37.6}, "RPBE against r2SCAN": {"on_each_member's_sign": {"agree": 4, "disagree": 0}, "on_each_pair's_order": {"agree": 3, "disagree": 0, "too_close_to_tell": 3}, "mean_difference": 3.67, "mean_absolute_difference_as_percent_of_the_mean_size": 22.5, "mean_absolute_difference_in_changes_between_members_as_percent_of_their_mean_size": 69.1}}}]}